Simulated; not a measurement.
{"reaction": "Hf(N(CH3)2)4 + SiH2I2 → Hf(N(CH3)2)3I + SiH2IN(CH3)2", "what": "Exchange of ligands in the gas: N(CH3)2 on Hf changes places with I on the Si of SiH2I2.", "about": "One reaction of two uncharged molecules in the gas. The first is a precursor for atomic layer or chemical vapour deposition, a fragment of one or the product of its earlier exchanges, and the other a co-reactant, etchant, by-product or radical that it may meet. Such reactions run where doses overlap, and are only analogues of those on a surface. The reaction was listed by rule, so the same pair may react faster in another way, and its molecules may never have been made. Each is taken as a monomer, though some, such as BH3 and many of Al's, dimerise. Formulas show which atoms are joined, and no multiple bonds.", "method": {"program": "PySCF 2.15.1, in Gaussian basis sets with density fitting. Elements beyond Kr have scalar-relativistic core potentials, and lighter ones no relativity.", "search": "The learned potential OrbMol-v2 searched each molecule's shapes, conformers and spins. It sought the path from random guesses with the bonds half made, and by drawing the free molecules together, and followed each saddle down on both sides. Isomers of one complex are taken to interconvert freely.", "structures": "The lowest few forms of each molecule and the lowest path's saddles were relaxed in ωB97X-D3(BJ), in def2-TZVP with def2-SVP on C and H. So were that path's intermediates, and the reactants' complex and the deepest one where the potential binds them by over 34 kJ/mol, in one whole spin. That functional also gave the harmonic vibrations (by finite differences), the dipoles, the Mayer bond orders and the Hirshfeld charges, whose free atoms are spherical, spin-restricted Hartree–Fock ones.", "energies": "Single points on those structures in def2-TZVPD, with no counterpoise correction. ωB97M-V is the main method, and each molecule has the spin that is lowest in it. Open shells are unrestricted, and so is a singlet saddle, pair's complex or molecule with a partly filled d shell, where ωB97X-D3(BJ) finds that lower. Those states were tested for stability only in that functional, from which the others start. The d⁰ molecules of Cr, Ru and Os were tested too, unless a doubt says otherwise, but are taken as open shells only where all four functionals prefer that by 8 kJ/mol or more, since exact exchange favours it. Other singlet molecules are restricted and untested. r²SCAN has no exact exchange, and usually puts barriers too low. Spin–orbit coupling is left out, but for the levels of free O, OH and halogen atoms, which are from separate first-order PBE0 runs in our DFT code.", "thermal_terms": "Ideal gases at 1 bar, of rigid rotors with unscaled harmonic vibrations, each in one conformer. The entropy of modes under about 100 cm⁻¹ is damped by Grimme's formula. All the methods share these terms.", "rates": "Transition-state theory from the free reactants over each saddle, with Eckart's tunnelling. That is in series with their meeting, as hard spheres 5 Å across, and with the products' parting, by detailed balance with such a meeting (or for a single product, with its falling apart at kT/h). They're forward rates, in the limit of high pressure, with any complex in a steady state. An error of 10 kJ/mol changes one eightfold at 300 °C. The shared entropies' error can be tenfold too, and isn't in the spread."}, "known_errors": ["Against measurements on small molecules, ωB97M-V missed three of our five marks. Its reaction enthalpies are off by 7 kJ/mol on average (8%) in 27 cases with no transition metal, which passed, and by 20 (24%) in 14 with one, which missed. Its 16 rates of abstraction are off threefold on average, which passed. Its 12 other rates are off twentyfold, and their changes between like cases by 106%, which missed. The worst are its only two of transition metals: Ti(NMe2)4 with NH3 is ten million times too slow, for no known reason, and Fe(CO)4 with H2, which changes spin, 20,000 times too fast. Its 20 activation energies are off by 7 kJ/mol (42%), which missed. In that order CCSD(T), which lacks that Ti case, is off by 6%, 16%, elevenfold, eightfold and 21%. Four more cases have no calculated rate. Nearly all the rates are of silanes and germanes, and none is of Mo, W, Ru, Rh or Ir, nor of an exchange between centres, a silylation, an addition to an oxo or a transfer of O.", "In 47 random cases with a rate, most of them small, a separate search from other random starts gave one over ten times higher in 1 (2%), by 300,000 times, and over ten times lower in 2.", "DFT refines only the potential's lowest saddle for a stage, unless that fails. "], "molecules": {"Hf(N(CH3)2)4": {"spin": "singlet", "reacting_bonds": ["Hf–N 2.05 Å, order 1.04"], "charges_e": ["Hf +0.70"], "dipole_D": 0.01, "symmetry_number": 2}, "SiH2I2": {"spin": "singlet", "reacting_bonds": ["Si–I 2.41 Å, order 1.18"], "charges_e": ["Si +0.24"], "dipole_D": 0.84, "symmetry_number": 2}, "Hf(N(CH3)2)3I": {"spin": "singlet", "reacting_bonds": ["Hf–I 2.74 Å, order 0.99"], "charges_e": ["Hf +0.60"], "dipole_D": 3.6, "symmetry_number": 3}, "SiH2IN(CH3)2": {"spin": "singlet", "reacting_bonds": ["Si–N 1.70 Å, order 1.20"], "charges_e": ["Si +0.32"], "dipole_D": 2.3, "symmetry_number": 1}}, "reaction_enthalpy_at_298_K_kJ_mol": {"ωB97M-V": -107.5, "PW6B95-D3(BJ)": -107.2, "PBE0-D3(BJ)": -104.2, "r²SCAN-D4": -106.3, "range": "3.3 kJ/mol, 3% of their mean size", "signs": "agree"}, "of_which_zero_point_kJ_mol": 8.2, "reaction_entropy_at_298_K_J_mol_K": -10.2, "ωB97M-V_reaction_free_energy_at_1_bar_kJ_mol": {"100 °C": -104.0, "200 °C": -103.3, "300 °C": -102.7, "400 °C": -102.2}, "paths": [{"whole_spin": "singlet", "tries": 308, "path": "The lowest found. A lower one may exist.", "stages": [{"imaginary_mode_cm-1": "42i", "enthalpy_over_the_free_reactants_at_298_K_kJ_mol": {"ωB97M-V": -21.0, "PW6B95-D3(BJ)": -31.0, "PBE0-D3(BJ)": -27.3, "r²SCAN-D4": -19.0, "range": "12.0 kJ/mol, 49% of their mean size", "signs": "agree"}, "of_which_zero_point_kJ_mol": 16.0, "entropy_at_298_K_J_mol_K": -223.5, "parting": ["Hf–N 2.28 Å, order 0.48", "Si–I 2.61 Å, order 0.88"], "forming": ["Hf–I 4.11 Å, order 0.11", "Si–N 1.88 Å, order 0.75"], "charge_on_the_first_reactants_atoms_e": 0.38, "structure_Å": "Hf 0.00 0.00 0.00; C 0.03 1.30 2.78; H -0.57 0.43 3.07; H 0.50 1.72 3.68; H -0.64 2.06 2.35; N 1.07 0.91 1.80; C 1.81 2.11 1.36; H 2.29 2.60 2.23; H 1.14 2.83 0.87; H 2.61 1.83 0.66; C -1.39 2.59 -0.51; H -0.92 3.58 -0.37; H -2.30 2.73 -1.12; H -1.73 2.25 0.49; N -0.48 1.62 -1.10; C -0.08 1.99 -2.45; H 0.58 1.22 -2.87; H -0.96 2.09 -3.12; H 0.45 2.96 -2.46; C 2.32 -0.65 -1.55; H 3.13 -1.27 -1.12; H 2.44 0.37 -1.11; H 2.49 -0.53 -2.64; N 1.01 -1.19 -1.25; C 0.80 -2.52 -1.77; H -0.20 -2.88 -1.48; H 1.55 -3.23 -1.37; H 0.86 -2.54 -2.87; C -3.13 -0.52 0.39; H -3.23 0.36 -0.26; H -3.66 -1.36 -0.09; H -3.65 -0.31 1.35; N -1.73 -0.83 0.60; C -1.52 -2.02 1.42; H -0.44 -2.24 1.53; H -1.98 -2.92 0.96; H -1.93 -1.90 2.44; I 3.50 0.57 4.39; Si 2.22 -0.41 2.50; H 3.24 -0.08 1.47; H 1.13 -0.94 3.36; I 2.44 -2.86 1.65"}], "lowest_complexes_found": [{"what": "the products' complex", "enthalpy_over_the_free_reactants_at_298_K_kJ_mol": {"ωB97M-V": -151.7, "PW6B95-D3(BJ)": -151.6, "PBE0-D3(BJ)": -142.3, "r²SCAN-D4": -133.6, "range": "18.1 kJ/mol, 12% of their mean size", "signs": "agree"}, "entropy_at_298_K_J_mol_K": -244.4, "parting": ["Hf–N 2.43 Å, order 0.37", "Si–I 4.36 Å, order 0.00"], "forming": ["Hf–I 2.74 Å, order 1.12", "Si–N 1.80 Å, order 0.84"], "other_bonds_between_the_two": ["N–Si 1.98 Å, order 0.61"], "charge_on_the_first_reactants_atoms_e": 0.36}, {"what": "the reactants' complex", "enthalpy_over_the_free_reactants_at_298_K_kJ_mol": {"ωB97M-V": -44.0, "PW6B95-D3(BJ)": -53.8, "PBE0-D3(BJ)": -48.9, "r²SCAN-D4": -38.5, "range": "15.3 kJ/mol, 33% of their mean size", "signs": "agree"}, "entropy_at_298_K_J_mol_K": -214.3, "parting": ["Hf–N 2.26 Å, order 0.52", "Si–I 2.59 Å, order 0.92"], "forming": ["Hf–I 4.78 Å, order 0.03", "Si–N 1.93 Å, order 0.70"], "other_bonds_between_the_two": ["Hf–Si 2.99 Å, order 0.17", "Hf–H 2.36 Å, order 0.19"], "charge_on_the_first_reactants_atoms_e": 0.29}]}], "rates": {"°C": [100, 200, 300, 400], "log10_rate_constant_cm3_per_molecule_and_s": {"ωB97M-V": [-15.2, -15.6, -15.8, -16.0], "PW6B95-D3(BJ)": [-13.8, -14.5, -14.9, -15.2], "PBE0-D3(BJ)": [-14.3, -14.9, -15.3, -15.5], "r²SCAN-D4": [-15.4, -15.8, -16.0, -16.2], "range": [1.6, 1.3, 1.1, 1.0]}, "ωB97M-V_log10_chance_per_collision": [-5.4, -5.9, -6.2, -6.4], "ωB97M-V_limited_at_300_°C_by": "a saddle", "ωB97M-V_tunnelling_factor_at_the_highest_saddle": [1.0, 1.0, 1.0, 1.0]}, "doubts": ["Some of these results are doubtful; see the notes after them."], "notes_on_the_results": {"doubts": ["Its highest saddle lies below the free reactants in electronic energy, where transition-state theory overstates the rate. No barrier was sought on the way into the complex before it."]}, "run_times": ["search over shapes, conformers and spins, with the learned potential OrbMol-v2, 2 runs (29 to 37 atoms): 77 to 169 s each on 16 vCPUs (AMD EPYC, Intel Xeon).", "ωB97X-D3(BJ) relaxations and vibrations, and single points in four functionals, in PySCF, 2 runs (29 to 37 atoms): 2,295 to 4,979 s each on 16 vCPUs (AMD EPYC, Intel Xeon).", "search over shapes, conformers and spins, with the learned potential OrbMol-v2, 2 runs (5 to 13 atoms): 13 to 38 s each on 4 vCPUs (AMD EPYC).", "ωB97X-D3(BJ) relaxations and vibrations, and single points in four functionals, in PySCF (5 atoms): 118 s on 4 vCPUs (AMD EPYC).", "ωB97X-D3(BJ) relaxations and vibrations, and single points in four functionals, in PySCF (13 atoms): 322 s on 8 vCPUs (AMD EPYC).", "search for a reaction's path, with the learned potential OrbMol-v2, 2 runs (42 atoms): 2,279 to 5,101 s each on 16 vCPUs (AMD EPYC, Intel Xeon).", "ωB97X-D3(BJ) saddle search and vibrations, and single points in four functionals, in PySCF (42 atoms): 10,437 s on 32 vCPUs (AMD EPYC).", "ωB97X-D3(BJ) relaxation of a complex, its vibrations, and single points in four functionals, in PySCF, 2 runs (42 atoms): 15,047 to 16,047 s each on 32 vCPUs (AMD EPYC)."]}